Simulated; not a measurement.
{"material": "amorphous Al₆₃Si₃₇ oxynitride with 29% N", "family": "silicate, aluminate and oxynitride glasses", "design": {"Al": 63, "Mg": 0, "Sr": 0, "La": 0, "Y": 0, "Sc": 0, "Ta": 0, "Ti": 0, "nitrogen": 29}, "nominal_atomic_percent": {"Al": 25.49, "Si": 14.97, "O": 42.27, "N": 17.27}, "method": "One small cell of this glass, which a learned potential quenched from the melt. r²SCAN in the DFT code relaxed the atoms without spin, in a cell whose volume the potential had set, and HSE06 was run on the result. A gap lies between a cell's highest filled and lowest empty levels at Γ, so tail and defect states count. The formation energy is from the elements' crystals and O₂ and N₂ molecules, with no correction. The quench is many orders of magnitude faster than any real melt's, and the glass has no hydrogen or pores, so a deposited film may be denser or lighter. This composition may crystallise, unmix or lose nitrogen when it is really melted.", "check_against_measurements": "None of these values has been checked against measurements.", "atoms_in_the_cell": {"Al": 19, "N": 13, "O": 33, "Si": 12}, "shows_crystalline_order": false, "formation_energy_ev_per_atom": -2.435, "r2scan_gap_ev": 3.41, "hse06_gap_ev": 4.351, "relaxation": {"converged": true, "steps": 6, "energy_change_ev": -0.095, "largest_force_left_ev_per_angstrom": 0.021}, "structure_from_the_learned_potential": {"cubic_cell_side_angstrom": 9.702, "positions_angstrom": {"Al": [[8.616, 5.0, 1.045], [5.128, 7.855, 7.0], [6.816, 5.405, 7.843], [3.198, 7.882, 5.134], [3.604, 3.374, 2.102], [6.771, 3.287, 5.631], [6.62, 7.231, 1.775], [2.244, 1.256, 4.292], [8.842, 1.692, 3.929], [4.215, 2.57, 5.118], [4.241, 5.518, 4.904], [1.943, 4.93, 0.278], [7.694, 0.455, 6.602], [1.167, 7.853, 1.557], [3.852, 8.772, 2.664], [7.679, 8.421, 8.662], [0.413, 0.116, 9.01], [6.047, 4.112, 0.836], [3.101, 0.333, 0.197]], "N": [[5.217, 0.282, 2.272], [0.236, 8.066, 9.692], [2.052, 0.458, 8.447], [7.685, 1.582, 2.528], [7.031, 8.505, 0.597], [2.71, 4.882, 8.251], [0.01, 1.484, 0.576], [2.858, 1.702, 5.938], [6.628, 1.401, 9.664], [5.738, 3.965, 8.662], [6.797, 1.998, 6.908], [7.514, 4.795, 6.377], [4.105, 4.871, 0.805]], "O": [[2.825, 1.815, 1.175], [6.618, 8.717, 7.195], [2.49, 9.015, 1.516], [4.377, 1.627, 8.081], [0.186, 5.298, 9.512], [5.83, 2.062, 4.438], [7.426, 7.148, 3.298], [8.633, 0.555, 5.176], [3.298, 2.51, 3.607], [3.938, 4.931, 3.235], [4.576, 9.212, 9.492], [0.919, 6.718, 7.412], [7.871, 3.482, 0.703], [8.744, 9.662, 7.945], [3.67, 8.857, 6.721], [8.516, 3.331, 4.656], [0.681, 4.339, 6.385], [0.297, 7.944, 3.048], [9.344, 6.101, 4.89], [2.196, 6.377, 1.301], [4.85, 7.273, 1.894], [6.941, 5.655, 0.994], [8.071, 6.667, 8.332], [4.889, 7.108, 5.4], [2.702, 6.055, 5.72], [1.586, 3.735, 1.56], [9.34, 5.507, 2.458], [3.133, 7.196, 3.434], [3.016, 9.399, 4.164], [0.848, 1.669, 3.18], [5.41, 2.98, 2.042], [5.199, 6.338, 8.06], [4.954, 4.085, 5.629]], "Si": [[3.171, 0.755, 7.264], [4.316, 5.008, 8.765], [3.647, 6.164, 2.144], [8.055, 1.847, 0.899], [5.911, 2.203, 8.281], [1.78, 5.417, 6.919], [8.971, 4.683, 5.59], [6.031, 1.643, 2.855], [1.226, 2.124, 1.566], [0.002, 6.756, 8.719], [5.862, 9.681, 0.665], [8.985, 6.754, 3.451]]}}, "structure_relaxed_by_dft": {"cubic_cell_side_angstrom": 9.702, "positions_angstrom": {"Al": [[8.627, 4.988, 1.053], [5.104, 7.873, 7.032], [6.816, 5.402, 7.848], [3.232, 7.921, 5.128], [3.635, 3.372, 2.105], [6.797, 3.273, 5.651], [6.625, 7.228, 1.781], [2.249, 1.277, 4.296], [8.846, 1.68, 3.919], [4.226, 2.567, 5.127], [4.25, 5.537, 4.913], [1.938, 4.93, 0.286], [7.707, 0.439, 6.583], [1.147, 7.858, 1.586], [3.842, 8.779, 2.664], [7.658, 8.428, 8.669], [0.409, 0.099, 9.0], [6.059, 4.103, 0.818], [3.101, 0.319, 0.191]], "N": [[5.202, 0.281, 2.261], [0.231, 8.058, 0.008], [2.049, 0.439, 8.447], [7.688, 1.561, 2.523], [7.046, 8.511, 0.621], [2.701, 4.891, 8.25], [0.002, 1.456, 0.572], [2.839, 1.737, 5.947], [6.62, 1.384, 9.664], [5.729, 3.951, 8.653], [6.789, 1.965, 6.899], [7.539, 4.774, 6.399], [4.09, 4.867, 0.805]], "O": [[2.82, 1.828, 1.159], [6.602, 8.719, 7.209], [2.482, 9.013, 1.516], [4.368, 1.63, 8.093], [0.187, 5.296, 9.5], [5.843, 2.059, 4.434], [7.418, 7.162, 3.313], [8.658, 0.543, 5.164], [3.317, 2.511, 3.604], [3.945, 4.938, 3.237], [4.58, 9.208, 9.481], [0.895, 6.705, 7.399], [7.882, 3.469, 0.691], [8.738, 9.643, 7.942], [3.665, 8.884, 6.706], [8.514, 3.328, 4.655], [0.706, 4.317, 6.346], [0.293, 7.982, 3.086], [9.332, 6.098, 4.886], [2.192, 6.375, 1.33], [4.846, 7.274, 1.857], [6.944, 5.641, 1.007], [8.065, 6.675, 8.346], [4.898, 7.125, 5.413], [2.704, 6.073, 5.725], [1.529, 3.735, 1.551], [9.338, 5.581, 2.433], [3.179, 7.203, 3.448], [3.024, 9.422, 4.162], [0.855, 1.674, 3.177], [5.426, 2.976, 2.029], [5.191, 6.329, 8.071], [4.959, 4.092, 5.617]], "Si": [[3.154, 0.785, 7.273], [4.306, 4.999, 8.765], [3.661, 6.158, 2.133], [8.05, 1.823, 0.89], [5.905, 2.183, 8.272], [1.77, 5.417, 6.903], [8.982, 4.677, 5.582], [6.035, 1.624, 2.858], [1.217, 2.115, 1.549], [9.697, 6.759, 8.725], [5.857, 9.665, 0.665], [8.98, 6.787, 3.463]]}}, "run_times": ["a learned potential's quench at 7 K/ps in LAMMPS, 4 melts to a run, 4 runs (398 to 403 atoms): 4,226 to 6,659 s each on 4 vCPUs (AMD EPYC).", "a learned potential's quench of 6 small cells in LAMMPS (79 atoms): 363 s on 4 vCPUs (AMD EPYC).", "r²SCAN relaxation, 6 runs (77 to 79 atoms): 10 to 27 s each on 16 vCPUs (AMD EPYC, Intel Xeon).", "r²SCAN single point, 6 runs (77 to 79 atoms): 7 to 9 s each on 16 vCPUs (AMD EPYC, Intel Xeon).", "HSE06 single point, 6 runs (77 to 79 atoms): 11 to 22 s each on 16 vCPUs (AMD EPYC, Intel Xeon)."]}